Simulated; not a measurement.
{"series": "Local modes of S_O–O_i in α-quartz SiO₂, by charge", "what_changes": "the charge", "about": "These values are gathered from the members' own records, and the series may have further members that aren't given here. A pair of members is compared in the methods that have both. The methods disagree on it if two put it in opposite orders, each by more than any stated margin, and it's otherwise too close to tell if one is within that margin. Signs are counted likewise. A percentage is null where the mean size is within the margin. Agreement between methods doesn't show that they're right.", "quantities": [{"quantity": "the harmonic wavenumber of the highest local vibrational mode of the defect's light atoms and their neighbours, in cm⁻¹", "methods_and_checks": ["Plane-wave PAW DFT in VASP, by finite displacements, in cells of 64 to 224 sites. Each method relaxes the defect itself, on one fixed lattice. A mode counts as local only outside the host's phonon bands, so a defect with none may still vibrate faster than one whose mode lies in a gap between them. Another method's value is for the mode that is highest in r²SCAN, though it may not be that method's own highest. It's r²SCAN's value times their ratio, which may be from a smaller cell or fewer k-points. A small v is a vacancy. For modes of heavier atoms, r²SCAN passed a check against 45 measured lines in semiconductors, with none in an oxide. It found no mode for one. Its harmonic values of the rest were 2.0% off on average and 9% at worst, and its changes between defects in one host were 8% off, with the right sign in 269 of the 270 that were over 3%. HSE06 was about 2% off, and PBEsol and RPBE 3 to 4% too low."], "members": [{"member": "0", "note": "In r²SCAN it lies in the gap between the host's phonon bands, from 861 to 1062 cm⁻¹. The light atom with the largest share is O (61%), which is nearest to Si at 1.63 Å and S at 1.69 Å.", "r²SCAN": 954.0, "HSE06": 978.0, "PBEsol": 926.0, "RPBE": 915.0}, {"member": "+1", "note": "In r²SCAN it lies in the gap between the host's phonon bands, from 861 to 1062 cm⁻¹. The light atom with the largest share is O (67%), which is nearest to S at 1.58 Å and Si at 1.69 Å.", "r²SCAN": 987.0, "HSE06": 1030.0, "PBEsol": 946.0, "RPBE": 937.0}], "agreement": {"margin": 10.0, "all methods": {"on_each_member's_sign": {"agree": 2, "disagree": 0}, "on_each_pair's_order": {"agree": 1, "disagree": 0}}, "HSE06 against r²SCAN": {"on_each_member's_sign": {"agree": 2, "disagree": 0}, "on_each_pair's_order": {"agree": 1, "disagree": 0}, "mean_difference": 33.5, "mean_absolute_difference_as_percent_of_the_mean_size": 3.5, "mean_absolute_difference_in_changes_between_members_as_percent_of_their_mean_size": 57.6}, "PBEsol against r²SCAN": {"on_each_member's_sign": {"agree": 2, "disagree": 0}, "on_each_pair's_order": {"agree": 1, "disagree": 0}, "mean_difference": -34.5, "mean_absolute_difference_as_percent_of_the_mean_size": 3.6, "mean_absolute_difference_in_changes_between_members_as_percent_of_their_mean_size": 39.4}, "RPBE against r²SCAN": {"on_each_member's_sign": {"agree": 2, "disagree": 0}, "on_each_pair's_order": {"agree": 1, "disagree": 0}, "mean_difference": -44.5, "mean_absolute_difference_as_percent_of_the_mean_size": 4.6, "mean_absolute_difference_in_changes_between_members_as_percent_of_their_mean_size": 33.3}}}]}